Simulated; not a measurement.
{"series": "added H, on bare CoSi₂(111), ending in a Si–Co–Si trilayer", "what_changes": "the coverage", "about": "These values are gathered from the members' own records, and the series may have further members that aren't given here. A pair of members is compared in the methods that have both. The methods disagree on it if two put it in opposite orders, each by more than any stated margin, and it's otherwise too close to tell if one is within that margin. Signs are counted likewise. A percentage is null where the mean size is within the margin. Agreement between methods doesn't show that they're right.", "quantities": [{"quantity": "the mean energy of 1/2 H₂(g) → H(surface), in eV", "methods_and_checks": ["r²SCAN+rVV10, on the lowest structures that a search on learned potentials and DFT's relaxations found. A mean or a change counts from the starting surface. RPBE and rev-vdW-DF2 are single points on the r²SCAN+rVV10 structures and lattice, and of those only rev-vdW-DF2 has dispersion. The cell keeps the untreated lattice, so a modified layer can be strained. Energies have no zero-point, thermal or spin–orbit terms, and none is a barrier. These values haven't been checked against measurements."], "members": [{"member": "0.9 per nm², or 1/9 for each (1×1) cell of the unreconstructed face", "note": "The added atoms lie on the surface, and break none of its back bonds.", "r²SCAN+rVV10": -0.61, "RPBE": -0.39, "rev-vdW-DF2": -0.48}, {"member": "3.6 per nm², or 4/9 for each (1×1) cell of the unreconstructed face", "note": "The added atoms lie on the surface, and break none of its back bonds.", "r²SCAN+rVV10": -0.65, "RPBE": -0.4, "rev-vdW-DF2": -0.49}, {"member": "8.2 per nm², or 1 for each (1×1) cell of the unreconstructed face", "note": "The added atoms lie on the surface, and break none of its back bonds.", "r²SCAN+rVV10": -0.56, "RPBE": -0.28, "rev-vdW-DF2": -0.38}, {"member": "12.8 per nm², or 14/9 for each (1×1) cell of the unreconstructed face", "note": "The added atoms lie on the surface, and break none of its back bonds.", "r²SCAN+rVV10": -0.44, "RPBE": -0.2, "rev-vdW-DF2": -0.31}, {"member": "16.4 per nm², or 2 for each (1×1) cell of the unreconstructed face", "note": "The added atoms lie on the surface, and break none of its back bonds.", "r²SCAN+rVV10": -0.34, "RPBE": -0.12, "rev-vdW-DF2": -0.22}, {"member": "24.6 per nm², or 3 for each (1×1) cell of the unreconstructed face", "note": "Back bonds broken in the cell: 2. Added atoms that lie beneath a neighbour: 0. Atoms other than H, N, O, S and halogens that lie over 1.2 Å from the starting places that they best match: 1 Si (up to 2.2 Å; 1 lifted by over 1.5 Å, and at most 1.7). A structure with no broken back bond, and no added atom beneath a neighbour, is within 0.01 eV for each added atom, which is too near to rank. DFT also reached a lower structure, which doesn't count, as SiH₄ had come off it. The lowest that doesn't count lies 0.82 eV a cell below this one (23% of the first reaction's size).", "r²SCAN+rVV10": -0.13, "RPBE": 0.07, "rev-vdW-DF2": -0.03}], "agreement": {"margin": 0.03, "all methods": {"on_each_member's_sign": {"agree": 5, "disagree": 1}, "on_each_pair's_order": {"agree": 14, "disagree": 0, "too_close_to_tell": 1}}, "RPBE against r²SCAN+rVV10": {"on_each_member's_sign": {"agree": 5, "disagree": 1}, "on_each_pair's_order": {"agree": 14, "disagree": 0, "too_close_to_tell": 1}, "mean_difference": 0.235, "mean_absolute_difference_as_percent_of_the_mean_size": 51.6, "mean_absolute_difference_in_changes_between_members_as_percent_of_their_mean_size": 14.4}, "rev-vdW-DF2 against r²SCAN+rVV10": {"on_each_member's_sign": {"agree": 5, "disagree": 0, "too_close_to_tell": 1}, "on_each_pair's_order": {"agree": 14, "disagree": 0, "too_close_to_tell": 1}, "mean_difference": 0.137, "mean_absolute_difference_as_percent_of_the_mean_size": 30.0, "mean_absolute_difference_in_changes_between_members_as_percent_of_their_mean_size": 14.7}}}, {"quantity": "the change of the work function, in eV", "methods_and_checks": [{"for": ["0.9 per nm², or 1/9 for each (1×1) cell of the unreconstructed face", "3.6 per nm², or 4/9 for each (1×1) cell of the unreconstructed face", "8.2 per nm², or 1 for each (1×1) cell of the unreconstructed face", "12.8 per nm², or 14/9 for each (1×1) cell of the unreconstructed face", "16.4 per nm², or 2 for each (1×1) cell of the unreconstructed face"], "about": "r²SCAN+rVV10, on the lowest structures that a search on learned potentials and DFT's relaxations found. A mean or a change counts from the starting surface. RPBE and rev-vdW-DF2 are single points on the r²SCAN+rVV10 structures and lattice, and of those only rev-vdW-DF2 has dispersion. The cell keeps the untreated lattice, so a modified layer can be strained. Energies have no zero-point, thermal or spin–orbit terms, and none is a barrier. These values haven't been checked against measurements."}, {"for": ["24.6 per nm², or 3 for each (1×1) cell of the unreconstructed face"], "about": "r²SCAN+rVV10, on the lowest structures that a search on learned potentials and DFT's relaxations found. A mean or a change counts from the starting surface. RPBE and rev-vdW-DF2 are single points on the r²SCAN+rVV10 structures and lattice, and of those only rev-vdW-DF2 has dispersion. The cell keeps the untreated lattice, so a modified layer can be strained. Energies have no zero-point, thermal or spin–orbit terms, and none is a barrier. These values haven't been checked against measurements. A rebuilt layer's shift of levels depends on the structure that its search ended in, which all the methods share. In 76 such layers a second search moved it by a mean 22% (0.24 eV) in r²SCAN+rVV10, and by up to 2 eV, with a change of sign. It moved 78 plain overlayers' shifts by a mean 4%, and seven of those by 0.05 to 0.5 eV."}], "members": [{"member": "0.9 per nm², or 1/9 for each (1×1) cell of the unreconstructed face", "r²SCAN+rVV10": -0.07, "RPBE": -0.06, "rev-vdW-DF2": -0.06}, {"member": "3.6 per nm², or 4/9 for each (1×1) cell of the unreconstructed face", "r²SCAN+rVV10": -0.34, "RPBE": -0.31, "rev-vdW-DF2": -0.31}, {"member": "8.2 per nm², or 1 for each (1×1) cell of the unreconstructed face", "r²SCAN+rVV10": -1.01, "RPBE": -0.91, "rev-vdW-DF2": -0.89}, {"member": "12.8 per nm², or 14/9 for each (1×1) cell of the unreconstructed face", "r²SCAN+rVV10": -0.58, "RPBE": -0.48, "rev-vdW-DF2": -0.48}, {"member": "16.4 per nm², or 2 for each (1×1) cell of the unreconstructed face", "r²SCAN+rVV10": -0.68, "RPBE": -0.57, "rev-vdW-DF2": -0.57}, {"member": "24.6 per nm², or 3 for each (1×1) cell of the unreconstructed face", "r²SCAN+rVV10": -0.68, "RPBE": -0.57, "rev-vdW-DF2": -0.57}], "agreement": {"margin": 0.03, "all methods": {"on_each_member's_sign": {"agree": 6, "disagree": 0}, "on_each_pair's_order": {"agree": 14, "disagree": 0, "too_close_to_tell": 1}}, "RPBE against r²SCAN+rVV10": {"on_each_member's_sign": {"agree": 6, "disagree": 0}, "on_each_pair's_order": {"agree": 14, "disagree": 0, "too_close_to_tell": 1}, "mean_difference": 0.0767, "mean_absolute_difference_as_percent_of_the_mean_size": 13.7, "mean_absolute_difference_in_changes_between_members_as_percent_of_their_mean_size": 12.7}, "rev-vdW-DF2 against r²SCAN+rVV10": {"on_each_member's_sign": {"agree": 6, "disagree": 0}, "on_each_pair's_order": {"agree": 14, "disagree": 0, "too_close_to_tell": 1}, "mean_difference": 0.08, "mean_absolute_difference_as_percent_of_the_mean_size": 14.3, "mean_absolute_difference_in_changes_between_members_as_percent_of_their_mean_size": 13.7}}}, {"quantity": "the energy to take off Co(g), in eV", "methods_and_checks": ["r²SCAN+rVV10. Each value is one local removal from the lowest structure that a search found, with ligands from within 5 Å. What stays behind was only relaxed, so a value is an upper bound, and can jump by several eV between members with the atom that was within reach and how well its hole heals. All the methods share those structures, so their agreement doesn't make such a jump a trend in etching. None has been checked against a measurement. RPBE and rev-vdW-DF2 are single points on the r²SCAN+rVV10 structures and lattice, and of those only rev-vdW-DF2 has dispersion. The cell keeps the untreated lattice, so a modified layer can be strained. Energies have no zero-point, thermal or spin–orbit terms, and none is a barrier."], "members": [{"member": "0.9 per nm², or 1/9 for each (1×1) cell of the unreconstructed face", "note": "Bonds cut: 7 Co–Si and 1 Co–H.", "r²SCAN+rVV10": 6.37, "RPBE": 5.92, "rev-vdW-DF2": 6.77}, {"member": "3.6 per nm², or 4/9 for each (1×1) cell of the unreconstructed face", "note": "Bonds cut: 7 Co–Si and 1 Co–H.", "r²SCAN+rVV10": 6.61, "RPBE": 6.0, "rev-vdW-DF2": 6.89}, {"member": "8.2 per nm², or 1 for each (1×1) cell of the unreconstructed face", "note": "Bonds cut: 7 Co–Si and 1 Co–H.", "r²SCAN+rVV10": 6.92, "RPBE": 6.27, "rev-vdW-DF2": 7.15}, {"member": "12.8 per nm², or 14/9 for each (1×1) cell of the unreconstructed face", "note": "Bonds cut: 7 Co–Si and 1 Co–H.", "r²SCAN+rVV10": 5.97, "RPBE": 5.35, "rev-vdW-DF2": 6.29}], "agreement": {"margin": 0.03, "all methods": {"on_each_member's_sign": {"agree": 4, "disagree": 0}, "on_each_pair's_order": {"agree": 6, "disagree": 0}}, "RPBE against r²SCAN+rVV10": {"on_each_member's_sign": {"agree": 4, "disagree": 0}, "on_each_pair's_order": {"agree": 6, "disagree": 0}, "mean_difference": -0.583, "mean_absolute_difference_as_percent_of_the_mean_size": 9.0, "mean_absolute_difference_in_changes_between_members_as_percent_of_their_mean_size": 19.7}, "rev-vdW-DF2 against r²SCAN+rVV10": {"on_each_member's_sign": {"agree": 4, "disagree": 0}, "on_each_pair's_order": {"agree": 6, "disagree": 0}, "mean_difference": 0.307, "mean_absolute_difference_as_percent_of_the_mean_size": 4.8, "mean_absolute_difference_in_changes_between_members_as_percent_of_their_mean_size": 17.8}}}, {"quantity": "the energy to take off SiH₄(g), in eV", "methods_and_checks": ["r²SCAN+rVV10. Each value is one local removal from the lowest structure that a search found, with ligands from within 5 Å. What stays behind was only relaxed, so a value is an upper bound, and can jump by several eV between members with the atom that was within reach and how well its hole heals. All the methods share those structures, so their agreement doesn't make such a jump a trend in etching. None has been checked against a measurement. RPBE and rev-vdW-DF2 are single points on the r²SCAN+rVV10 structures and lattice, and of those only rev-vdW-DF2 has dispersion. The cell keeps the untreated lattice, so a modified layer can be strained. Energies have no zero-point, thermal or spin–orbit terms, and none is a barrier."], "members": [{"member": "3.6 per nm², or 4/9 for each (1×1) cell of the unreconstructed face", "note": "Bonds cut: 4 Co–Si, 4 Co–H and 4 Si–H. It had none of its 4 ligands, and took 4 from other atoms. With the rest in its lowest known form it would be 4.24 eV in r²SCAN+rVV10.", "r²SCAN+rVV10": 4.7, "RPBE": 2.93, "rev-vdW-DF2": 3.79}, {"member": "8.2 per nm², or 1 for each (1×1) cell of the unreconstructed face", "note": "Bonds cut: 1 Si–Si, 3 Co–Si, 4 Co–H and 1 Si–H. It had 3 of its 4 ligands, and took 1 from other atoms.", "r²SCAN+rVV10": 3.89, "RPBE": 2.18, "rev-vdW-DF2": 3.02}, {"member": "12.8 per nm², or 14/9 for each (1×1) cell of the unreconstructed face", "note": "Bonds cut: 3 Co–Si, 3 Co–H and 1 Si–H. It had 3 of its 4 ligands, and took 1 from other atoms.", "r²SCAN+rVV10": 2.89, "RPBE": 1.47, "rev-vdW-DF2": 2.35}, {"member": "16.4 per nm², or 2 for each (1×1) cell of the unreconstructed face", "note": "Bonds cut: 3 Co–Si, 3 Co–H and 1 Si–H. It had 1 of its 4 ligands, and took 3 from other atoms.", "r²SCAN+rVV10": 2.3, "RPBE": 0.78, "rev-vdW-DF2": 1.65}, {"member": "24.6 per nm², or 3 for each (1×1) cell of the unreconstructed face", "note": "Bonds cut: 1 Co–Si, 1 Si–H and 1 Co–H. It had 3 of its 4 ligands, and took 1 from other atoms.", "r²SCAN+rVV10": 0.02, "RPBE": -1.02, "rev-vdW-DF2": -0.18}], "agreement": {"margin": 0.03, "all methods": {"on_each_member's_sign": {"agree": 4, "disagree": 0, "too_close_to_tell": 1}, "on_each_pair's_order": {"agree": 10, "disagree": 0}}, "RPBE against r²SCAN+rVV10": {"on_each_member's_sign": {"agree": 4, "disagree": 0, "too_close_to_tell": 1}, "on_each_pair's_order": {"agree": 10, "disagree": 0}, "mean_difference": -1.49, "mean_absolute_difference_as_percent_of_the_mean_size": 54.1, "mean_absolute_difference_in_changes_between_members_as_percent_of_their_mean_size": 16.0}, "rev-vdW-DF2 against r²SCAN+rVV10": {"on_each_member's_sign": {"agree": 4, "disagree": 0, "too_close_to_tell": 1}, "on_each_pair's_order": {"agree": 10, "disagree": 0}, "mean_difference": -0.634, "mean_absolute_difference_as_percent_of_the_mean_size": 23.0, "mean_absolute_difference_in_changes_between_members_as_percent_of_their_mean_size": 16.0}}}, {"quantity": "the energy to take off CoH(g), in eV", "methods_and_checks": ["r²SCAN+rVV10. Each value is one local removal from the lowest structure that a search found, with ligands from within 5 Å. What stays behind was only relaxed, so a value is an upper bound, and can jump by several eV between members with the atom that was within reach and how well its hole heals. All the methods share those structures, so their agreement doesn't make such a jump a trend in etching. None has been checked against a measurement. RPBE and rev-vdW-DF2 are single points on the r²SCAN+rVV10 structures and lattice, and of those only rev-vdW-DF2 has dispersion. The cell keeps the untreated lattice, so a modified layer can be strained. Energies have no zero-point, thermal or spin–orbit terms, and none is a barrier."], "members": [{"member": "16.4 per nm², or 2 for each (1×1) cell of the unreconstructed face", "note": "Bonds cut: 7 Co–Si. It had 1 of its 1 ligand already.", "r²SCAN+rVV10": 5.41, "RPBE": 4.72, "rev-vdW-DF2": 5.69}, {"member": "24.6 per nm², or 3 for each (1×1) cell of the unreconstructed face", "note": "Bonds cut: 6 Co–Si and 1 Co–H. It had 1 of its 1 ligand already.", "r²SCAN+rVV10": 4.57, "RPBE": 3.82, "rev-vdW-DF2": 4.86}], "agreement": {"margin": 0.03, "all methods": {"on_each_member's_sign": {"agree": 2, "disagree": 0}, "on_each_pair's_order": {"agree": 1, "disagree": 0}}, "RPBE against r²SCAN+rVV10": {"on_each_member's_sign": {"agree": 2, "disagree": 0}, "on_each_pair's_order": {"agree": 1, "disagree": 0}, "mean_difference": -0.72, "mean_absolute_difference_as_percent_of_the_mean_size": 14.4, "mean_absolute_difference_in_changes_between_members_as_percent_of_their_mean_size": 7.1}, "rev-vdW-DF2 against r²SCAN+rVV10": {"on_each_member's_sign": {"agree": 2, "disagree": 0}, "on_each_pair's_order": {"agree": 1, "disagree": 0}, "mean_difference": 0.285, "mean_absolute_difference_as_percent_of_the_mean_size": 5.7, "mean_absolute_difference_in_changes_between_members_as_percent_of_their_mean_size": 1.2}}}]}